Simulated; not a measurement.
{"property": "how strain changes a point defect's energies", "host": "monoclinic HfO2", "formula": "HfO2", "defect": "La on a site of Hf paired with an interstitial Cu", "symbol": "La_Hf–Cu_i", "method": "Plane-wave PAW DFT, in a supercell of 144 sites with one k-point away from Γ, Gaussian smearing of 0.01 eV and no symmetry, at 0 K and without vibrations, dispersion or spin–orbit coupling. Each charge starts from its own lowest site, structure and spin, which a search of many sites, rebonded shapes and random moves had found in r²SCAN and HSE06, without strain and with an older build. HSE06 relaxed the atoms to 0.005 eV/Å without strain, and to 0.01 at each strain of the series. DD-r²SCAN and r²SCAN each moved the atoms again, without strain. Each method has its own lattice and elastic constants, and its cutoff's middle is 510 eV in HSE06, 570 eV in DD-r²SCAN and 570 eV in r²SCAN. DD-r²SCAN is a dielectric-dependent global hybrid on r²SCAN, whose 22.0% of exact exchange is the inverse of r²SCAN's optical permittivity. Each relaxed cell was searched for lower electronic states, with an open shell's net spin held. A strained one starts from the unstrained structure and magnetic order, so another form may come lower under strain. Dipoles come from the stress less the perfect supercell's, averaged over the defect's own symmetry. Charged formation energies have Kumagai and Oba's correction, with r²SCAN's static permittivity and its slope in the strain. Their dipoles take the band edge's own slope, in place of the program's estimated offset.", "known_error": "Against measurements, and as a share of their mean size, HSE06 missed the volumes of 12 dopants in Si, Ge, GaAs and diamond by 20% on average, the pressure shifts of 16 levels in Si, Ge, GaAs and InP by 19%, and the traceless dipoles of 6 defects in Si and diamond by 26%, with every clear sign right. Most of those levels' shifts are largely the band's own. No other host was checked, and so no oxide or nitride.", "definitions": "Strain and stress are positive in tension. The conventional cell's a lies along x and its b in the plane of x and y, and tensors are listed as xx, yy, zz, yz, xz and xy. The elastic dipole is minus the formation energy's slope in the strain, with the atoms' chemical potentials fixed. The relaxation volume is that energy's slope in the pressure, where 1 Å³ is 6.24 meV/GPa. It's the crystal's change of volume at a fixed number of sites. An atom's listed neighbours are only its nearest, and may leave out bonds that are over about a tenth longer. A charged defect's values depend on where its electrons go, and have the Fermi level tied to the valence band's top unless they name the conduction band. Where a strain splits either edge, dipoles and slopes take its mean, while the series takes the highest valence state and the lowest conduction one. Under biaxial strain the crystal is a film on the named plane with a free face, and under uniaxial stress a bar along the named direction with free sides, both by linear elasticity. The values hold only for the printed form and its copies under the host's symmetry. Any form on an unlike site or along an unlike bond wasn't strained, though it can lie close in energy and have slopes of the other sign.", "notes": ["By the search it can also take the charge -2, at which it wasn't strained.", "All the methods share a supercell and k-point that needn't have the host's symmetry. Where an unpaired electron has nearly equal orbitals to choose from, that can pick one or turn the dipole."], "host_crystal": {"space_group": "P2_1/c", "a_b_c_Å": {"HSE06": [5.127, 5.174, 5.302], "DD-r²SCAN": [5.102, 5.164, 5.274], "r²SCAN": [5.113, 5.182, 5.295]}, "β_in_HSE06_degrees": 99.6, "volume_per_atom_Å3": {"HSE06": 11.56, "DD-r²SCAN": 11.42, "r²SCAN": 11.53}, "bulk_modulus_GPa": {"HSE06": 209, "DD-r²SCAN": 202, "r²SCAN": 195}, "elastic_constants_in_HSE06_GPa": {"C11": 358, "C12": 180, "C13": 107, "C15": 45, "C22": 421, "C23": 174, "C25": -9, "C33": 305, "C35": 2, "C44": 97, "C46": -11, "C55": 101, "C66": 141}, "band_gap_eV": {"HSE06": 5.72, "DD-r²SCAN": 6.59, "r²SCAN": 4.59}, "gap_under_pressure_meV_per_GPa": {"HSE06": 0.4, "DD-r²SCAN": 7.8, "r²SCAN": 5.4}, "dipole_to_add_per_unit_charge_for_the_conduction_band_in_HSE06_eV": [0.9, 1.7, -2.1, 0.0, -2.7, 0.0]}, "states": [{"charge": 2, "net_spin_μB": 0, "structure_in_HSE06": {"point_group_within_0.1_Å": "1", "in_words": "One Cu lies between the sites, with 4 O at 1.78 to 1.81 Å. One La has 7 O at 2.24 to 2.47 Å, and lies 0.15 Å from a site of Hf, which in the perfect crystal has 7 neighbours at a mean 2.15 Å. The host's other largest moves are Hf by 0.38 Å, Hf by 0.33 Å, O by 0.32 Å and O by 0.31 Å.", "nearest_atoms_Å": ["Cu -0.38 0.03 -1.91", "La 0.39 -0.04 1.89", "O -0.41 -0.78 -0.33", "O -0.33 0.85 -3.52", "O 0.12 -1.53 -2.66", "O -0.80 1.59 -1.12", "O -0.75 -1.85 2.57", "O -1.53 1.05 1.42", "O 1.25 1.45 3.40", "O 1.68 1.51 0.56", "O 2.08 -1.37 0.73", "O 1.66 -1.28 3.58", "Hf 1.62 -0.17 -3.54", "Hf -2.38 0.29 -0.23"]}, "Bader_charges_and_volumes_in_HSE06": "Cu +1.24 e and 8.0 Å³; La +2.21 e and 16.4 Å³; the perfect host's Hf +2.77 e and 9.8 Å³; the perfect host's O -1.39 e and 12.5 Å³", "elastic_dipole_eV": {"HSE06": [30.5, 31.9, 27.0, -1.1, -1.4, -0.4], "DD-r²SCAN": [29.9, 33.4, 25.0, -1.4, -0.6, -0.5], "r²SCAN": [29.9, 32.4, 24.8, -1.4, -0.4, -0.3]}, "relaxation_volume_Å3": {"HSE06": 22.5, "DD-r²SCAN": 22.0, "r²SCAN": 22.6}, "relaxation_volume_with_the_Fermi_level_at_the_conduction_band_Å3": {"HSE06": 22.6, "DD-r²SCAN": 24.5, "r²SCAN": 24.4}, "slopes_of_the_formation_energy": {"meV_per_%_of_biaxial_strain": {"(0 0 1)": {"HSE06": -381, "DD-r²SCAN": -397, "r²SCAN": -389}}, "meV_per_%_of_strain_under_uniaxial_stress": {"[1 0 0]": {"HSE06": -154, "DD-r²SCAN": -150, "r²SCAN": -152}}}}, {"charge": 1, "net_spin_μB": 1, "structure_in_HSE06": {"point_group_within_0.04_Å": "1", "in_words": "One Cu lies between the sites, with 4 O at 1.90 to 1.92 Å and 2 Hf at 2.56 Å. One La has 7 O at 2.23 to 2.46 Å and 1 Cu at 3.07 Å, and lies 0.15 Å from a site of Hf, which in the perfect crystal has 7 neighbours at a mean 2.15 Å. The largest moments, in μB, are 0.64 on Cu.", "nearest_atoms_Å": ["La 0.63 -1.28 0.57", "Cu -0.61 1.27 -0.59", "O -0.66 0.57 1.19", "O -0.60 2.09 -2.32", "O -1.12 2.92 0.23", "O -0.19 -0.35 -1.50", "O -1.33 -2.26 0.14", "O 1.44 -2.77 2.09", "O 1.88 -2.83 -0.75", "O 1.80 -0.02 2.25", "O 2.34 0.03 -0.61", "Hf -2.52 1.47 1.11", "Hf 1.31 0.98 -2.25"]}, "Bader_charges_and_volumes_in_HSE06": "Cu +1.09 e and 8.8 Å³; La +2.18 e and 16.2 Å³", "elastic_dipole_eV": {"HSE06": [28.7, 29.3, 23.3, 0.1, -2.1, -6.2], "DD-r²SCAN": [29.0, 30.6, 22.5, -0.2, -1.8, -6.7], "r²SCAN": [28.7, 29.4, 22.0, -0.1, -1.4, -5.8]}, "relaxation_volume_Å3": {"HSE06": 20.4, "DD-r²SCAN": 20.7, "r²SCAN": 21.0}, "relaxation_volume_with_the_Fermi_level_at_the_conduction_band_Å3": {"HSE06": 20.5, "DD-r²SCAN": 22.0, "r²SCAN": 21.9}, "slopes_of_the_formation_energy": {"meV_per_%_of_biaxial_strain": {"(0 0 1)": {"HSE06": -373, "DD-r²SCAN": -386, "r²SCAN": -376}}, "meV_per_%_of_strain_under_uniaxial_stress": {"[1 0 0]": {"HSE06": -155, "DD-r²SCAN": -160, "r²SCAN": -159}}}}, {"charge": 0, "net_spin_μB": 0, "structure_in_HSE06": {"point_group_within_0.1_Å": "1", "in_words": "One La has 7 O at 2.24 to 2.44 Å and 1 Cu at 3.06 Å, and lies on a site of Hf, which in the perfect crystal has 7 neighbours at a mean 2.15 Å. One Cu lies between the sites, with 4 O at 1.95 to 2.19 Å, 2 Hf at 2.50 to 2.64 Å and 1 Hf at 2.80 Å. The host's other largest moves are O by 0.35 Å.", "nearest_atoms_Å": ["La 0.84 -1.04 0.74", "Cu -0.85 1.06 -0.72", "O 0.17 -0.40 -1.51", "O -0.38 2.31 -2.20", "O -2.68 0.22 -0.30", "O -0.41 0.77 1.41", "O -1.10 -2.07 0.29", "O 1.65 -2.56 2.26", "O 2.10 -2.63 -0.56", "O 2.05 0.18 2.44", "O 2.56 0.25 -0.41", "Hf -2.18 1.74 1.29", "Hf 1.45 1.20 -2.01", "Hf -1.65 -1.48 -1.58"]}, "Bader_charges_and_volumes_in_HSE06": "La +2.17 e and 16.2 Å³; Cu +0.63 e and 10.0 Å³", "elastic_dipole_eV": {"HSE06": [25.6, 30.2, 19.7, 3.1, -0.4, -5.1], "DD-r²SCAN": [25.8, 31.5, 18.3, 3.3, 0.2, -5.3], "r²SCAN": [25.0, 30.8, 17.1, 3.4, 0.5, -5.0]}, "relaxation_volume_Å3": {"HSE06": 18.0, "DD-r²SCAN": 17.5, "r²SCAN": 17.4}, "slopes_of_the_formation_energy": {"meV_per_%_of_biaxial_strain": {"(0 0 1)": {"HSE06": -378, "DD-r²SCAN": -398, "r²SCAN": -393}}, "meV_per_%_of_strain_under_uniaxial_stress": {"[1 0 0]": {"HSE06": -117, "DD-r²SCAN": -116, "r²SCAN": -111}}}}], "levels": [{"transition": "(+2/+1)", "above_the_valence_band_eV": {"DD-r²SCAN": 1.22, "r²SCAN": 0.57}, "growth_of_its_distance_from_the_valence_band_meV_per_GPa": {"HSE06": -13, "DD-r²SCAN": -8, "r²SCAN": -10}, "growth_of_its_distance_from_the_conduction_band_meV_per_GPa": {"HSE06": 13, "DD-r²SCAN": 16, "r²SCAN": 15}}, {"transition": "(+1/0)", "above_the_valence_band_eV": {"HSE06": 2.67, "DD-r²SCAN": 3.23, "r²SCAN": 1.9}, "growth_of_its_distance_from_the_valence_band_meV_per_GPa": {"HSE06": -15, "DD-r²SCAN": -20, "r²SCAN": -23}, "growth_of_its_distance_from_the_conduction_band_meV_per_GPa": {"HSE06": 15, "DD-r²SCAN": 28, "r²SCAN": 28}}], "agreement_of_the_methods": "Each of the defect's volumes and slopes has 3 methods. Of the 15 that aren't close to zero, they agree on every sign, and their range is a median 5% of the largest size. They agree on the order of the charges' volumes.", "series_in_HSE06": {"hydrostatic_pressure": {"volume_change_%": [-1.5, 0.0, 1.5], "pressure_GPa": [3.05, 0.0, -3.16], "band_gap_eV": [5.732, 5.718, 5.723], "charge_+2": {"change_in_formation_energy_meV": [413, 0, -454], "the_same_at_the_conduction_band_meV": [440, 0, -444], "mean_distance_from_Cu_to_its_4_nearest_O_Å": [1.796, 1.798, 1.801], "mean_distance_from_La_to_its_7_nearest_O_Å": [2.355, 2.367, 2.379]}, "charge_+1": {"change_in_formation_energy_meV": [386, 0, -405], "the_same_at_the_conduction_band_meV": [400, 0, -400], "mean_distance_from_Cu_to_its_4_nearest_O_Å": [1.907, 1.91, 1.915], "mean_distance_from_La_to_its_7_nearest_O_Å": [2.35, 2.359, 2.37]}, "charge_0": {"change_in_formation_energy_meV": [338, 0, -372], "mean_distance_from_La_to_its_7_nearest_O_Å": [2.354, 2.363, 2.372], "mean_distance_from_Cu_to_its_3_nearest_O_Å": [1.998, 2.002, 1.975]}, "(+2/+1)_above_the_valence_band_eV": [0.89, 0.965], "(+1/0)_above_the_valence_band_eV": [2.618, 2.666, 2.7]}, "biaxial_strain_on_(0 0 1)": {"strain_%": [-2.0, -1.0, 0.0, 1.0, 2.0], "stress_GPa": [-8.91, -4.41, 0.0, 4.24, 8.28], "volume_change_per_unit_strain": 1.08, "band_gap_eV": [5.882, 5.782, 5.718, 5.67, 5.63], "rise_of_the_valence_top_beyond_its_mean_slope_meV": [-37, -8, 0, -7, -28], "charge_+2": {"change_in_formation_energy_meV": [702, 367, 0, -387, -790], "the_same_at_the_conduction_band_meV": [1029, 494, 0, -484, -967], "mean_distance_from_Cu_to_its_4_nearest_O_Å": [1.794, 1.796, 1.798, 1.8, 1.801], "mean_distance_from_La_to_its_7_nearest_O_Å": [2.357, 2.361, 2.367, 2.374, 2.383]}, "charge_+1": {"change_in_formation_energy_meV": [730, 370, 0, -372, -744], "the_same_at_the_conduction_band_meV": [893, 434, 0, -421, -832], "mean_distance_from_Cu_to_its_4_nearest_O_Å": [1.913, 1.912, 1.91, 1.909, 1.908], "mean_distance_from_La_to_its_7_nearest_O_Å": [2.345, 2.351, 2.359, 2.368, 2.378]}, "charge_0": {"change_in_formation_energy_meV": [702, 371, 0, -377, -748], "mean_distance_from_La_to_its_7_nearest_O_Å": [2.346, 2.353, 2.363, 2.372, 2.381], "mean_distance_from_Cu_to_its_3_nearest_O_Å": [2.0, 1.995, 2.002, 2.005, 2.011]}, "(+1/0)_above_the_valence_band_eV": [2.639, 2.667, 2.666, 2.662, 2.662]}, "uniaxial_stress_along_[1 0 0]": {"strain_%": [-1.0, 0.0, 1.0], "stress_GPa": [-2.48, 0.0, 2.59], "volume_change_per_unit_strain": 0.49, "band_gap_eV": [5.737, 5.718, 5.7], "charge_+2": {"change_in_formation_energy_meV": [144, 0, -162], "the_same_at_the_conduction_band_meV": [182, 0, -198], "mean_distance_from_Cu_to_its_4_nearest_O_Å": [1.799, 1.798, 1.797], "mean_distance_from_La_to_its_7_nearest_O_Å": [2.364, 2.367, 2.37]}, "charge_+1": {"change_in_formation_energy_meV": [150, 0, -158], "the_same_at_the_conduction_band_meV": [168, 0, -177], "mean_distance_from_Cu_to_its_4_nearest_O_Å": [1.913, 1.91, 1.908], "mean_distance_from_La_to_its_7_nearest_O_Å": [2.356, 2.359, 2.362]}, "charge_0": {"change_in_formation_energy_meV": [112, 0, -122], "mean_distance_from_La_to_its_7_nearest_O_Å": [2.361, 2.363, 2.365], "mean_distance_from_Cu_to_its_3_nearest_O_Å": [1.995, 2.002, 2.012]}, "(+1/0)_above_the_valence_band_eV": [2.629, 2.666, 2.703]}}, "run_times": ["HSE06 relaxation and search for lower states of the perfect supercell, in the DFT code (144 atoms): 42 s on one H200.", "HSE06 relaxation and search for lower states, in the DFT code, 3 runs (145 atoms): 41 to 61 s each on one H100.", "HSE06 relaxations and searches for lower states under strain of the perfect supercell, in the DFT code, 2 runs (144 atoms): 76 to 92 s each on one H200.", "HSE06 relaxations and searches for lower states under strain of the perfect supercell, in the DFT code (144 atoms): 138 s on one H100.", "HSE06 relaxations and searches for lower states under strain, in the DFT code, 3 runs (145 atoms): 263 to 326 s each on one H100.", "DD-r²SCAN relaxation and search for lower states of the perfect supercell, in the DFT code (144 atoms): 56 s on one H200.", "DD-r²SCAN relaxation and search for lower states, in the DFT code, 3 runs (145 atoms): 55 to 72 s each on one H100.", "r²SCAN relaxation and search for lower states of the perfect supercell, in the DFT code (144 atoms): 178 s on 16 vCPUs (AMD EPYC).", "r²SCAN relaxation and search for lower states, in the DFT code, 3 runs (145 atoms): 310 to 386 s each on 16 vCPUs (AMD EPYC 9755)."]}